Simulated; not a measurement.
{"formula": "MgTc2O8", "space_group": "P-3m1", "property": "band gap", "method": {"name": "HSE06, without phonons or spin–orbit coupling, but for the values that name the coupling", "program": "dft"}, "structure": {"cell": {"a": 5.708, "c": 5.945}, "sites": [["Mg", "1a", 0, 0, 0], ["Tc", "2d", "1/3", "2/3", 0.2922], ["O", "2d", "1/3", "2/3", 0.5766], ["O", "6i", 0.1695, 0.8305, 0.1974]], "relaxed_in": "r²SCAN+rVV10", "starting_structure": "a guess, made by putting other elements into another crystal's structure, and relaxing or resizing it with learned potentials"}, "values": {"band_gap_eV": 4.65, "gap_type": "indirect, but nearly direct", "valence_top_at": "Γ", "conduction_bottom_at": "A", "least_direct_gap_eV": 4.67, "least_direct_gap_at": "A", "band_gap_with_spin_orbit_eV": 4.65}, "ground_state": {"method": "r²SCAN+rVV10", "program": "dft", "energy_above_hull_meV_per_atom": 0, "band_gap_eV": 3.63, "magnetic_order": "none"}, "notes_on_the_results": {"notes": ["Spin–orbit coupling doesn't change the gap in r²SCAN on this structure, and so is taken not to change HSE06's."], "on_the_method": {"known_error": "In our tests on 35 oxides of early transition metals to which it gave over 4 eV, HSE06's gap was always wider than the measured one, mostly an edge of absorption, by 1.0 eV on average."}}, "run_times": {"this_property": ["HSE06 single point with band energies (11 atoms, 48 k-points, bands at 1 k-point): 10 s on 16 vCPUs (AMD EPYC).", "r²SCAN single point, 2 runs (11 atoms): 5 s (4×4×4 k-mesh) and 6 s (336 k-points) on 4 vCPUs (AMD EPYC).", "r²SCAN single point with band energies, 3 runs (11 atoms, 4×4×4 k-mesh): from 5 s (bands at 9 k-points) to 11 s (bands at 79 k-points) on 4 vCPUs (AMD EPYC), summing to 24 s.", "r²SCAN+SOC single point with band energies (11 atoms, 4×4×4 k-mesh, with a search for the band edges over many further k-points): 8 s on 16 vCPUs (AMD EPYC).", "Together these used 7.1 vCPU-minutes.", "Of these, the runs added for a study of the band edges with spin–orbit coupling (methods run: r²SCAN, r²SCAN+SOC) used 4.5 vCPU-minutes.", "A calculation may also rest on runs that weren't added for it."]}}